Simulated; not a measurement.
{"series": "Co clusters on monolayer 1T-HfS₂", "what_changes": "the number of atoms", "about": "These values are gathered from the members' own records, and the series may have further members that aren't given here. A pair of members is compared in the methods that have both. The methods disagree on it if two put it in opposite orders, each by more than any stated margin, and it's otherwise too close to tell if one is within that margin. Signs are counted likewise. A percentage is null where the mean size is within the margin. Agreement between methods doesn't show that they're right.", "quantities": [{"quantity": "heaped less flat, for the whole cluster (positive if flat is lower), in eV", "methods_and_checks": ["Slab DFT in our DFT code, on the lowest flat and heaped clusters that a search with learned potentials and DFT found. Each semilocal method relaxed those, and any hybrid's or VASP's values are single points. A positive binding is a gain. One that breaks or much stretches a bond of the slab counts as reacted, and is used only where no other was found, or where most clusters react. A cluster is heaped if an atom sits on top of others, or stands over 1.2 Å above one and clearly further from the slab, so an upright one counts. Any other is called flat, and can be tilted, puckered or even three-dimensional. Either may be a saddle. This method missed our own marks against measurements. In r²SCAN+rVV10, dimers' binding on metals had a median error of 47% (0.09 eV; always guessing the measured median gives 34%), too strong in 6 of 14, with the right sign in 10 of 11 changes over 0.1 eV. Lone atoms' binding, nearly all on metals, had a median error of 26% (0.53 eV; always guessing the measured median gives 15%), too strong in 21 of 26, with the right sign in 48 of 62 changes over 0.1 eV. Whether the flat cluster of six is the lower gave the observed wetting in 50 of 59 pairs, and wrongly said 'wets' in 9 and 'does not wet' in 0, while guessing that metals alone are wetted gets 50. No nitride, silica or passivated face was among these. The search can miss a form's lowest cluster, and the slab, its mesh or a sheet's cell can be too small. A search of twice the effort from another seed, on 25 random pairs whose surface mostly stays intact, ended over 0.1 eV lower for 8 of 129 structures and as much higher for 1 (by at most 1.2 eV, or 11% of that one's binding against free atoms). It found 6 forms that the first hadn't, and missed 3. With a denser mesh (and a metal one layer thicker) or a wider sheet, the binding per atom of 12 clusters of four against free atoms moved by at most 0.09 eV (2%). Heaped less flat moved by at most 0.11 eV (10% of its mean size), but for one case whose new search missed the lowest heap, by 2.0 eV."], "members": [{"member": "2 atoms", "note": "A reacted structure lies 0.3 eV lower in r²SCAN+rVV10. Its own record lists doubts.", "r²SCAN+rVV10": 1.44, "PBEsol": 2.07, "rev-vdW-DF2": 1.68, "HSE06+D3(BJ)": 1.03}, {"member": "3 atoms", "note": "A reacted structure lies 0.4 eV lower in r²SCAN+rVV10. Its own record lists doubts.", "r²SCAN+rVV10": 1.12, "PBEsol": 2.83, "rev-vdW-DF2": 2.06}, {"member": "4 atoms", "note": "Its flat form's atoms differ in height by 1.1 Å, so that form isn't a level layer. Its own record lists doubts.", "r²SCAN+rVV10": 1.11, "PBEsol": 2.53, "rev-vdW-DF2": 1.96, "HSE06+D3(BJ)": -0.23}, {"member": "5 atoms", "note": "Its flat form's atoms differ in height by 1.3 Å, so that form isn't a level layer. A reacted structure lies 0.6 eV lower in r²SCAN+rVV10. Its own record lists doubts.", "r²SCAN+rVV10": 0.4, "PBEsol": 1.73, "rev-vdW-DF2": 1.32}, {"member": "6 atoms", "note": "Its flat form's atoms differ in height by 1.9 Å, so that form isn't a level layer. A reacted structure lies 0.6 eV lower in r²SCAN+rVV10. Its own record lists doubts.", "r²SCAN+rVV10": -0.18, "PBEsol": 0.12, "rev-vdW-DF2": 0.09, "HSE06+D3(BJ)": -0.73}], "agreement": {"margin": 0.05, "all methods": {"on_each_member's_sign": {"agree": 3, "disagree": 2}, "on_each_pair's_order": {"agree": 7, "disagree": 2, "too_close_to_tell": 1}}, "PBEsol against r²SCAN+rVV10": {"on_each_member's_sign": {"agree": 4, "disagree": 1}, "on_each_pair's_order": {"agree": 7, "disagree": 2, "too_close_to_tell": 1}, "mean_difference": 1.08, "mean_absolute_difference_as_percent_of_the_mean_size": 126.8, "mean_absolute_difference_in_changes_between_members_as_percent_of_their_mean_size": 91.2}, "rev-vdW-DF2 against r²SCAN+rVV10": {"on_each_member's_sign": {"agree": 4, "disagree": 1}, "on_each_pair's_order": {"agree": 7, "disagree": 2, "too_close_to_tell": 1}, "mean_difference": 0.644, "mean_absolute_difference_as_percent_of_the_mean_size": 75.8, "mean_absolute_difference_in_changes_between_members_as_percent_of_their_mean_size": 51.8}, "HSE06+D3(BJ) against r²SCAN+rVV10": {"on_each_member's_sign": {"agree": 2, "disagree": 1}, "on_each_pair's_order": {"agree": 3, "disagree": 0}, "mean_difference": -0.767, "mean_absolute_difference_as_percent_of_the_mean_size": 84.2, "mean_absolute_difference_in_changes_between_members_as_percent_of_their_mean_size": 57.4}}}, {"quantity": "binding of the last atom, against a lone adatom, in eV", "methods_and_checks": ["Slab DFT in our DFT code, on the lowest flat and heaped clusters that a search with learned potentials and DFT found. Each semilocal method relaxed those, and any hybrid's or VASP's values are single points. A positive binding is a gain. One that breaks or much stretches a bond of the slab counts as reacted, and is used only where no other was found, or where most clusters react. A cluster is heaped if an atom sits on top of others, or stands over 1.2 Å above one and clearly further from the slab, so an upright one counts. Any other is called flat, and can be tilted, puckered or even three-dimensional. Either may be a saddle. This method missed our own marks against measurements. In r²SCAN+rVV10, dimers' binding on metals had a median error of 47% (0.09 eV; always guessing the measured median gives 34%), too strong in 6 of 14, with the right sign in 10 of 11 changes over 0.1 eV. Lone atoms' binding, nearly all on metals, had a median error of 26% (0.53 eV; always guessing the measured median gives 15%), too strong in 21 of 26, with the right sign in 48 of 62 changes over 0.1 eV. Whether the flat cluster of six is the lower gave the observed wetting in 50 of 59 pairs, and wrongly said 'wets' in 9 and 'does not wet' in 0, while guessing that metals alone are wetted gets 50. No nitride, silica or passivated face was among these. The search can miss a form's lowest cluster, and the slab, its mesh or a sheet's cell can be too small. A search of twice the effort from another seed, on 25 random pairs whose surface mostly stays intact, ended over 0.1 eV lower for 8 of 129 structures and as much higher for 1 (by at most 1.2 eV, or 11% of that one's binding against free atoms). It found 6 forms that the first hadn't, and missed 3. With a denser mesh (and a metal one layer thicker) or a wider sheet, the binding per atom of 12 clusters of four against free atoms moved by at most 0.09 eV (2%). Heaped less flat moved by at most 0.11 eV (10% of its mean size), but for one case whose new search missed the lowest heap, by 2.0 eV."], "members": [{"member": "2 atoms", "note": "A reacted structure lies 0.3 eV lower in r²SCAN+rVV10. Its own record lists doubts.", "r²SCAN+rVV10": -0.44, "PBEsol": -0.4, "rev-vdW-DF2": -0.31, "HSE06+D3(BJ)": -0.44}, {"member": "3 atoms", "note": "A reacted structure lies 0.4 eV lower in r²SCAN+rVV10. Its own record lists doubts.", "r²SCAN+rVV10": -0.02, "PBEsol": 0.38, "rev-vdW-DF2": 0.34}, {"member": "4 atoms", "note": "Its flat form's atoms differ in height by 1.1 Å, so that form isn't a level layer. Its own record lists doubts.", "r²SCAN+rVV10": 0.16, "PBEsol": -0.28, "rev-vdW-DF2": -0.19}, {"member": "5 atoms", "note": "Its flat form's atoms differ in height by 1.3 Å, so that form isn't a level layer. A reacted structure lies 0.6 eV lower in r²SCAN+rVV10. Its own record lists doubts.", "r²SCAN+rVV10": -0.58, "PBEsol": -0.16, "rev-vdW-DF2": -0.15}, {"member": "6 atoms", "note": "Its flat form's atoms differ in height by 1.9 Å, so that form isn't a level layer. A reacted structure lies 0.6 eV lower in r²SCAN+rVV10. Its own record lists doubts.", "r²SCAN+rVV10": -0.25, "PBEsol": -1.03, "rev-vdW-DF2": -0.65}], "agreement": {"margin": 0.05, "all methods": {"on_each_member's_sign": {"agree": 3, "disagree": 1, "too_close_to_tell": 1}, "on_each_pair's_order": {"agree": 5, "disagree": 5}}, "PBEsol against r²SCAN+rVV10": {"on_each_member's_sign": {"agree": 3, "disagree": 1, "too_close_to_tell": 1}, "on_each_pair's_order": {"agree": 5, "disagree": 5}, "mean_difference": -0.072, "mean_absolute_difference_as_percent_of_the_mean_size": 143.4, "mean_absolute_difference_in_changes_between_members_as_percent_of_their_mean_size": 170.5}, "rev-vdW-DF2 against r²SCAN+rVV10": {"on_each_member's_sign": {"agree": 3, "disagree": 1, "too_close_to_tell": 1}, "on_each_pair's_order": {"agree": 5, "disagree": 4, "too_close_to_tell": 1}, "mean_difference": 0.034, "mean_absolute_difference_as_percent_of_the_mean_size": 115.2, "mean_absolute_difference_in_changes_between_members_as_percent_of_their_mean_size": 124.7}}}, {"quantity": "energy per atom over the bulk metal, in eV", "methods_and_checks": ["Slab DFT in our DFT code, on the lowest flat and heaped clusters that a search with learned potentials and DFT found. Each semilocal method relaxed those, and any hybrid's or VASP's values are single points. A positive binding is a gain. One that breaks or much stretches a bond of the slab counts as reacted, and is used only where no other was found, or where most clusters react. A cluster is heaped if an atom sits on top of others, or stands over 1.2 Å above one and clearly further from the slab, so an upright one counts. Any other is called flat, and can be tilted, puckered or even three-dimensional. Either may be a saddle. This method missed our own marks against measurements. In r²SCAN+rVV10, dimers' binding on metals had a median error of 47% (0.09 eV; always guessing the measured median gives 34%), too strong in 6 of 14, with the right sign in 10 of 11 changes over 0.1 eV. Lone atoms' binding, nearly all on metals, had a median error of 26% (0.53 eV; always guessing the measured median gives 15%), too strong in 21 of 26, with the right sign in 48 of 62 changes over 0.1 eV. Whether the flat cluster of six is the lower gave the observed wetting in 50 of 59 pairs, and wrongly said 'wets' in 9 and 'does not wet' in 0, while guessing that metals alone are wetted gets 50. No nitride, silica or passivated face was among these. The search can miss a form's lowest cluster, and the slab, its mesh or a sheet's cell can be too small. A search of twice the effort from another seed, on 25 random pairs whose surface mostly stays intact, ended over 0.1 eV lower for 8 of 129 structures and as much higher for 1 (by at most 1.2 eV, or 11% of that one's binding against free atoms). It found 6 forms that the first hadn't, and missed 3. With a denser mesh (and a metal one layer thicker) or a wider sheet, the binding per atom of 12 clusters of four against free atoms moved by at most 0.09 eV (2%). Heaped less flat moved by at most 0.11 eV (10% of its mean size), but for one case whose new search missed the lowest heap, by 2.0 eV."], "members": [{"member": "2 atoms", "note": "A reacted structure lies 0.3 eV lower in r²SCAN+rVV10. Its own record lists doubts.", "r²SCAN+rVV10": 1.57, "PBEsol": 1.17, "rev-vdW-DF2": 1.34}, {"member": "3 atoms", "note": "A reacted structure lies 0.4 eV lower in r²SCAN+rVV10. Its own record lists doubts.", "r²SCAN+rVV10": 1.5, "PBEsol": 0.97, "rev-vdW-DF2": 1.17}, {"member": "4 atoms", "note": "Its flat form's atoms differ in height by 1.1 Å, so that form isn't a level layer. Its own record lists doubts.", "r²SCAN+rVV10": 1.42, "PBEsol": 1.04, "rev-vdW-DF2": 1.22}, {"member": "5 atoms", "note": "Its flat form's atoms differ in height by 1.3 Å, so that form isn't a level layer. A reacted structure lies 0.6 eV lower in r²SCAN+rVV10. Its own record lists doubts.", "r²SCAN+rVV10": 1.53, "PBEsol": 1.06, "rev-vdW-DF2": 1.24}, {"member": "6 atoms", "note": "Its flat form's atoms differ in height by 1.9 Å, so that form isn't a level layer. A reacted structure lies 0.6 eV lower in r²SCAN+rVV10. Its own record lists doubts.", "r²SCAN+rVV10": 1.54, "PBEsol": 1.21, "rev-vdW-DF2": 1.34}], "agreement": {"margin": 0.04, "all methods": {"on_each_member's_sign": {"agree": 5, "disagree": 0}, "on_each_pair's_order": {"agree": 3, "disagree": 1, "too_close_to_tell": 6}}, "PBEsol against r²SCAN+rVV10": {"on_each_member's_sign": {"agree": 5, "disagree": 0}, "on_each_pair's_order": {"agree": 3, "disagree": 1, "too_close_to_tell": 6}, "mean_difference": -0.422, "mean_absolute_difference_as_percent_of_the_mean_size": 27.9, "mean_absolute_difference_in_changes_between_members_as_percent_of_their_mean_size": 144.1}, "rev-vdW-DF2 against r²SCAN+rVV10": {"on_each_member's_sign": {"agree": 5, "disagree": 0}, "on_each_pair's_order": {"agree": 3, "disagree": 1, "too_close_to_tell": 6}, "mean_difference": -0.25, "mean_absolute_difference_as_percent_of_the_mean_size": 16.5, "mean_absolute_difference_in_changes_between_members_as_percent_of_their_mean_size": 102.9}}}]}